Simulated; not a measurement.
{"formula": "Ti12Sb3Te", "space_group": "Pmmm", "property": "plasma frequency and Fermi velocity", "method": {"name": "r²SCAN", "program": "The DFT code and BoltzTraP2 26.3.1", "known_error": "In our tests on 28 metals, its plasma frequencies missed the measured ones by 13% in the median and were mostly too high, most of all in the magnets Fe and FeSn, at 1.7 and 2.6 times the measured."}, "notes": ["BoltzTraP2 interpolated the bands from 855 irreducible k-points. The sums over the Fermi surface are at 300 K, without spin–orbit coupling. The plasma frequency is Drude's, unscreened. All electrons are taken to have one mean free path λ, which isn't calculated. Correlations that make electrons heavier are left out.", "These are the figures of the magnetic order that is given, and can change much with that order.", "The remaining notes are on the crystal's structure and ground state.", "r²SCAN can give a metal moments that are too large, or that the real one lacks, and can choose the wrong order."], "structure": {"cell": {"a": 5.223, "b": 5.218, "c": 10.43}, "sites": [["Ti", "2m", 0, 0.25, 0], ["Ti", "2n", 0, 0.2473, 0.5], ["Ti", "2s", 0.5, 0, 0.1251], ["Ti", "2s", 0.5, 0, 0.3739], ["Ti", "4x", 0.2492, 0.5, 0.2512], ["Sb", "1f", 0.5, 0.5, 0], ["Sb", "2q", 0, 0, 0.2507], ["Te", "1h", 0.5, 0.5, 0.5]], "relaxed_in": "r²SCAN", "starting_structure": "a guess, made by putting other elements into another crystal's structure, and relaxing or resizing it with learned potentials"}, "values": {"plasma_frequency_eV": 2.57, "rms_fermi_velocity_1e5_m_per_s": 2.49, "resistivity_times_mean_free_path_1e-16_ohm_m2": 20.4, "lowest_plasma_frequency_eV": 2.55, "highest_plasma_frequency_eV": 2.59, "resistivity_times_mean_free_path_along_best_axis_1e-16_ohm_m2": 20.1, "resistivity_times_mean_free_path_along_worst_axis_1e-16_ohm_m2": 21.2, "spin_polarisation_of_current_percent": 18}, "ground_state": {"method": "r²SCAN", "program": "dft", "energy_above_hull_meV_per_atom": 18, "magnetic_order": "ferromagnetic"}, "notes_on_the_results": {"notes": ["The plasma frequency is 2.59 eV along a, 2.58 along c and 2.55 along b, with a root mean square of 2.57.", "The resistivity times λ is 20.1 × 10⁻¹⁶ Ω m² along b, 20.1 along a and 21.2 along c, with a harmonic mean of 20.4.", "The mean plasma frequency is 1.98 eV for the majority spin and 1.64 eV for the minority spin, which add in squares. In these sums the two spins have 0.28 and 0.44 states per eV and atom, with root-mean-square velocities of 3.08 and 2.04 × 10⁵ m/s. With one relaxation time, the current's spin polarisation is 18%, in favour of the majority spin."]}, "run_times": {"this_property": ["r²SCAN single point with band energies, 8 runs (16 atoms, 384 k-points, spin-polarised): from 37 s (bands at 64 k-points) to 88 s (bands at 320 k-points) on 16 vCPUs (AMD EPYC), summing to 8.8 min.", "BoltzTraP2, band interpolation and Boltzmann transport, 4 runs (16 atoms, 32 bands): from 8 s (64 irreducible k-points) to 15 s (855 irreducible k-points) on 4 vCPUs (AMD EPYC), summing to 40 s.", "Together these used 2.4 vCPU-hours."]}}